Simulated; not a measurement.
{"series": "Paramagnetic pairs with N on a site of O in hexagonal La₂O₃, at the charge -1", "what_changes": "its partner (a small v is a vacancy)", "about": "These values are gathered from the members' own records, and the series may have further members that aren't given here. A pair of members is compared in the methods that have both. The methods disagree on it if two put it in opposite orders, each by more than any stated margin, and it's otherwise too close to tell if one is within that margin. Signs are counted likewise. A percentage is null where the mean size is within the margin. Agreement between methods doesn't show that they're right.", "quantities": [{"quantity": "the principal hyperfine coupling of ¹³⁹La, for the shell and along the axis where it's largest in HSE06, in MHz", "methods_and_checks": ["These are calculated by DFT in VASP, in HSE06, a dielectric-dependent PBE0, r²SCAN and PBEsol, all at HSE06's static structure, with no spin–orbit coupling. Even in the hybrids, a small isotropic part can be off by tens of per cent or more for that reason, as each record's tests on radicals show. Each cell has one k-point. For the same spin density a coupling goes as 1/S. Against measured couplings, HSE06's median error in size was 7% for nuclei other than transition-metal guests' own, which passed our check, and 39% for those, which missed it: d³ and d⁵ ions were too small, and the d⁷ and d⁸ ions of Co, Ni and Cu too large."], "members": [{"member": "F_O, S = 1/2", "note": "on site 1 of O's 2 kinds (6 La at a mean 2.73 Å in the crystal) and site 2 of O's 2 kinds (4 La at a mean 2.39 Å in the crystal); never the lowest charge", "HSE06": 31.8, "DD-PBE0": 32.1, "r²SCAN": 28.9, "PBEsol": 27.1}, {"member": "H_i, S = 1/2", "note": "on site 1 of O's 2 kinds (6 La at a mean 2.73 Å in the crystal); never the lowest charge", "HSE06": -23.2, "DD-PBE0": -23.6, "r²SCAN": -16.0}, {"member": "Hf_La, S = 1/2", "note": "on site 2 of O's 2 kinds (4 La at a mean 2.39 Å in the crystal)", "HSE06": 20.8, "DD-PBE0": 21.0, "r²SCAN": 26.9, "PBEsol": 27.9}, {"member": "N_O, S = 1/2", "note": "on site 1 of O's 2 kinds (6 La at a mean 2.73 Å in the crystal) and site 2 of O's 2 kinds (4 La at a mean 2.39 Å in the crystal); never the lowest charge", "HSE06": 51.1, "DD-PBE0": 50.4, "r²SCAN": 56.5, "PBEsol": 37.5}, {"member": "Si_La, S = 1/2", "note": "on site 2 of O's 2 kinds (4 La at a mean 2.39 Å in the crystal); never the lowest charge; its spin is spread widely", "HSE06": 69.2}, {"member": "Sr_La, S = 1/2", "note": "on site 1 of O's 2 kinds (6 La at a mean 2.73 Å in the crystal)", "HSE06": 98.2, "DD-PBE0": 97.2, "r²SCAN": 108.0, "PBEsol": 80.2}]}, {"quantity": "the principal hyperfine coupling of ¹⁷O, for the shell and along the axis where it's largest in HSE06, in MHz", "methods_and_checks": ["These are calculated by DFT in VASP, in HSE06, a dielectric-dependent PBE0, r²SCAN and PBEsol, all at HSE06's static structure, with no spin–orbit coupling. Even in the hybrids, a small isotropic part can be off by tens of per cent or more for that reason, as each record's tests on radicals show. Each cell has one k-point. For the same spin density a coupling goes as 1/S. Against measured couplings, HSE06's median error in size was 7% for nuclei other than transition-metal guests' own, which passed our check, and 39% for those, which missed it: d³ and d⁵ ions were too small, and the d⁷ and d⁸ ions of Co, Ni and Cu too large."], "members": [{"member": "F_O, S = 1/2", "note": "on site 1 of O's 2 kinds (6 La at a mean 2.73 Å in the crystal) and site 2 of O's 2 kinds (4 La at a mean 2.39 Å in the crystal); never the lowest charge", "HSE06": -9.45, "DD-PBE0": -9.37, "r²SCAN": -10.8, "PBEsol": -5.42}, {"member": "H_i, S = 1/2", "note": "on site 1 of O's 2 kinds (6 La at a mean 2.73 Å in the crystal); never the lowest charge", "HSE06": -10.8, "PBEsol": -6.59}, {"member": "Hf_La, S = 1/2", "note": "on site 2 of O's 2 kinds (4 La at a mean 2.39 Å in the crystal)", "HSE06": -9.95, "DD-PBE0": -9.85, "r²SCAN": -11.9, "PBEsol": -6.0}, {"member": "N_O, S = 1/2", "note": "on site 1 of O's 2 kinds (6 La at a mean 2.73 Å in the crystal) and site 2 of O's 2 kinds (4 La at a mean 2.39 Å in the crystal); never the lowest charge", "HSE06": -9.31, "DD-PBE0": -9.33, "r²SCAN": -11.4, "PBEsol": -10.5}, {"member": "Si_La, S = 1/2", "note": "on site 2 of O's 2 kinds (4 La at a mean 2.39 Å in the crystal); never the lowest charge; its spin is spread widely", "HSE06": -10.7}, {"member": "Sr_La, S = 1/2", "note": "on site 1 of O's 2 kinds (6 La at a mean 2.73 Å in the crystal)", "HSE06": -6.86, "DD-PBE0": -6.86, "r²SCAN": -8.25, "PBEsol": -8.48}]}]}